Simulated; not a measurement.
{"material": "P-3m1 HfS₂(0001) on I4/mmm Ba₄Sb₂O(001)", "family": "junctions of semiconductors and insulators", "design": {"substrate": "Ba4Sb2O", "film": "HfS2", "fit": 1}, "method": "One abrupt interface between two stoichiometric slabs in vacuum, at 0 K, with the film strained to the substrate. Indices are on the axes of each space group's standard setting. Each crystal was relaxed beforehand in r²SCAN+rVV10 in VASP. The learned potential PET-MAD ranked its faces and endings, and with D3 chose the arrangement, and but for magnetic metals and some other magnets set the film's thinning and inner displacements and each slab's far face, which DFT holds as they are. r²SCAN+rVV10 in our DFT code (PAW, 480 eV, dipole correction) relaxed up to 6 Å on each side of the interface, and the same atoms of each slab alone, for up to three pairs of endings. The values are those of the pair with the highest work of separation less the cost of its two cuts, which is the potential's less what the bare slabs gain in DFT. Band edges are those of the unstrained bulk crystals in HSE06, plus any spin–orbit shift from r²SCAN in VASP, lined up by the atoms' potentials in each slab's middle, and followed to the interface along any field there.", "check_against_measurements": {"summary": "The valence offsets were compared with published measurements on 103 pairs, whatever face was measured, and the conduction offsets on 40, many of them derived from measured gaps. They were 0.91 and 0.93 eV off (root mean square). Half of the valence offsets were within 0.38 eV, but 19 missed by over 1 eV, and the worst by 3.9 eV. Sorted afterwards, those with a face that is said to be made neutral by a partly filled plane, or with a warning of a field, did no better than predicting no change, and those with a gap of over 6 eV were about 1.2 eV off. The work and the dipole are unchecked. About a fifth of the library was added after this comparison: most of its magnets, ordered alloys and semimetals, every crystal of over 24 atoms, and those with Pr, Nd or a noble gas.", "properties": {"valence offset": {"bar": "missed, with a mean error in a change of 0.92 eV, against a bar of 0.35 and 1.76 for predicting no change", "least_change_taken_as_resolved": "0.95 eV"}, "conduction offset": {"bar": "missed, with a mean error in a change of 0.70 eV, against a bar of 0.35 and 1.42 for predicting no change", "least_change_taken_as_resolved": "0.95 eV"}}}, "known_limit": "Our DFT code often warns that a k-mesh, which is shifted off Γ, lacks the crystal's symmetry. For 107 bulk crystals with that warning, the HSE06 gaps were within 0.1 eV of VASP's. Its effect on the slabs is untested.", "warnings": ["Nothing tests how far the two crystals would react in time, or whether this interface could be grown. Other faces, endings or oxygen contents can give very different values."], "caution": "Some of these results are doubtful; see the notes after them.", "substrate": {"formula": "Ba4Sb2O", "space_group": "I4/mmm", "lattice_lengths_A": [5.251, 5.251, 18.231], "face": "(001)", "cells_in_the_ending": 1, "outer_planes_before_relaxing": "Ba, Sb at 0.6 Å", "on_the_relaxed_bare_face": "each element's outermost atom lies at a depth of 0.0 Å for Ba, 0.5 Å for Sb and 2.6 Å for O", "hse06_gap_eV": 0.96, "r2scan_rvv10_gap_without_spin_orbit_coupling_eV": 0.91, "spin_orbit_coupling_included": true, "bare_ionisation_energy_eV": 3.48, "bare_electron_affinity_eV": 2.53}, "film": {"formula": "HfS2", "space_group": "P-3m1", "lattice_lengths_A": [3.63, 3.63, 5.885], "face": "(0001)", "cells_in_the_ending": 1, "outer_planes_before_relaxing": "S, Hf at 1.4 Å, S at 2.9 Å", "on_the_relaxed_bare_face": "each element's outermost atom lies at a depth of 0.0 Å for S and 1.4 Å for Hf", "note": "The lattice lengths are the unstrained crystal's, and the bare levels the strained film's.", "hse06_gap_eV": 1.85, "r2scan_rvv10_gap_without_spin_orbit_coupling_eV": 1.33, "spin_orbit_coupling_included": true, "bare_ionisation_energy_eV": 6.84, "bare_electron_affinity_eV": 4.99}, "fit": "12 cells of HfS₂(0001) on 5 of Ba₄Sb₂O(001), with [11-20] along [1-10], in 137.9 Å² and 249 atoms; the film is strained by +2.3% and −1.6% in the plane and +0.1% along its normal", "values": {"valence_offset_eV": -1.85, "conduction_offset_eV": -0.96, "work_of_separation_J_per_m2": 0.56, "shortest_distance_across_A": 3.08, "interface_dipole_eV": 1.51, "alignment": "staggered (type II), with the lower conduction edge in HfS₂ and the higher valence edge in Ba₄Sb₂O"}, "standard_errors": {"valence_offset_eV": 0.2, "conduction_offset_eV": 0.2, "interface_dipole_eV": 0.2}, "definitions": {"valence_offset_eV": "The film's valence edge less the substrate's.", "conduction_offset_eV": "The film's conduction edge less the substrate's.", "work_of_separation_J_per_m2": "The energy to part the interface into two relaxed slabs, with the film still strained.", "shortest_distance_across_A": "The shortest distance between an atom of the substrate and one of the film.", "interface_dipole_eV": "How far joining raises the film's levels against the substrate's, from where a common vacuum level puts them.", "standard_errors": "Rough allowances for tied endings, a field in a slab, charge in r²SCAN's bands or a semimetal's gap on the k-mesh. They aren't statistical, and leave out the method's own error."}, "search": ["the learned potential PET-MAD, with D3's dispersion, relaxed 32 placings, and has a work of separation of 0.63 J/m² for this one", "Ba₄Sb₂O ends, before relaxing and in one cell of its face, in Ba, Sb at 0.6 Å", "HfS₂ ends, before relaxing and in one cell of its face, in S, Hf at 1.4 Å, S at 2.9 Å"], "other_endings": [], "bonding": "shortest distance across 3.08 Å (S–Ba, the film's atom first); contacts within 1.17 times their covalent radii and 0.7 Å of both atoms' shortest: S–Ba 8.7 per nm² at 3.08–3.73 Å", "structure": {"cell_A": [[5.251, 5.251, 0.0], [-15.754, 10.503, 0.0], [0.0, 0.0, 61.44]], "symbols": "Ba Sb Ba Ba O Sb Ba Ba Sb Ba Ba O Sb Ba Ba Sb Ba Ba O Sb Ba Ba Sb Ba Ba O Sb Ba Ba Sb Ba Ba O Sb Ba Ba Sb Ba Ba O Sb Ba Ba Sb Ba Ba O Sb Ba Ba Sb Ba Ba O Sb Ba Ba Sb Ba Ba O Sb Ba Ba Sb Ba Ba O Sb Ba Ba Sb Ba Ba O Sb Ba Ba Sb Ba Ba O Sb Ba Ba Sb Ba Ba O Sb Ba Ba Sb Ba Ba O Sb Ba Ba Sb Ba Ba O Sb Ba S Hf S S Hf S S Hf S S Hf S S Hf S S Hf S S Hf S S Hf S S Hf S S Hf S S Hf S S Hf S S Hf S S Hf S S Hf S S Hf S S Hf S S Hf S S Hf S S Hf S S Hf S S Hf S S Hf S S Hf S S Hf S S Hf S S Hf S S Hf S S Hf S S Hf S S Hf S S Hf S S Hf S S Hf S S Hf S S Hf S S Hf S S Hf S S Hf S S Hf S S Hf S S Hf S S Hf S S Hf S S Hf S S Hf S S Hf S S Hf S", "substrate_atoms": 105, "positions_from_the_learned_potential_A": [[-10.5, 10.51, 6.66], [-7.88, 13.13, 7.22], [-7.88, 10.5, 9.64], [-10.5, 13.13, 9.64], [-10.5, 10.5, 9.29], [-7.88, 13.13, 12.28], [-10.5, 10.5, 12.88], [-7.88, 13.13, 15.78], [-10.5, 10.5, 16.38], [-10.5, 13.13, 18.89], [-7.88, 10.5, 18.89], [-7.88, 13.13, 18.89], [-10.5, 10.5, 21.39], [-7.88, 13.13, 21.99], [-10.5, 10.5, 24.89], [-7.88, 13.13, 25.49], [-7.86, 10.51, 28.01], [-10.52, 13.14, 27.96], [-10.5, 10.5, 27.67], [-7.95, 13.17, 30.46], [-10.56, 10.66, 31.34], [-5.25, 5.25, 6.66], [-2.62, 7.88, 7.22], [-2.63, 5.25, 9.64], [-5.25, 7.88, 9.64], [-5.25, 5.25, 9.29], [-2.63, 7.88, 12.28], [-5.25, 5.25, 12.88], [-2.63, 7.88, 15.78], [-5.25, 5.25, 16.38], [-5.25, 7.88, 18.89], [-2.63, 5.25, 18.89], [-2.63, 7.88, 18.89], [-5.25, 5.25, 21.39], [-2.63, 7.88, 21.99], [-5.25, 5.25, 24.89], [-2.63, 7.88, 25.49], [-2.62, 5.24, 27.94], [-5.25, 7.87, 28.0], [-5.25, 5.24, 27.59], [-2.6, 7.81, 30.46], [-4.95, 5.09, 31.49], [-5.25, 10.51, 6.66], [-7.88, 7.88, 7.22], [-2.63, 10.5, 9.64], [-10.5, 7.88, 9.64], [-5.25, 10.5, 9.29], [-7.88, 7.88, 12.28], [-5.25, 10.5, 12.88], [-7.88, 7.88, 15.78], [-5.25, 10.5, 16.38], [-10.5, 7.88, 18.89], [-7.88, 5.25, 18.89], [-7.88, 7.88, 18.89], [-5.25, 10.5, 21.39], [-7.88, 7.88, 21.99], [-5.25, 10.5, 24.89], [-7.88, 7.88, 25.49], [-7.87, 5.25, 28.05], [-10.5, 7.87, 28.06], [-5.23, 10.5, 27.59], [-7.84, 7.89, 30.46], [-5.26, 10.23, 31.66], [-0.0, 0.0, 6.66], [-13.13, 13.13, 7.22], [-13.13, 10.5, 9.64], [0.0, 2.63, 9.64], [-15.75, 10.5, 9.29], [2.63, 2.63, 12.28], [0.0, 0.0, 12.88], [2.63, 2.63, 15.78], [5.25, 5.25, 16.38], [0.0, 2.63, 18.89], [-13.13, 10.5, 18.89], [2.63, 2.63, 18.89], [0.0, 0.0, 21.39], [2.63, 2.63, 21.99], [5.25, 5.25, 24.89], [2.63, 2.63, 25.49], [-13.15, 10.5, 27.99], [0.0, 2.62, 28.01], [-0.01, 0.01, 27.55], [2.62, 2.65, 30.42], [5.17, 5.17, 31.59], [-0.0, 5.25, 6.66], [-2.62, 2.63, 7.22], [2.62, 5.25, 9.64], [0.0, 7.88, 9.64], [0.01, 5.25, 9.29], [-2.63, 2.63, 12.28], [0.0, 5.25, 12.88], [-2.63, 2.63, 15.78], [-0.0, 5.25, 16.38], [0.0, 7.88, 18.89], [2.63, 5.25, 18.89], [-2.63, 2.63, 18.89], [0.0, 5.25, 21.39], [-2.63, 2.63, 21.99], [-0.0, 5.25, 24.89], [-2.63, 2.63, 25.49], [2.62, 5.26, 27.99], [-0.01, 7.87, 27.98], [0.01, 5.25, 27.57], [-2.61, 2.61, 30.42], [-0.05, 5.26, 31.53], [-10.0, 12.12, 54.78], [-12.03, 11.52, 53.35], [-10.55, 10.05, 51.92], [-9.95, 12.08, 48.91], [-11.98, 11.48, 47.48], [-10.51, 10.01, 46.05], [-9.95, 12.08, 43.02], [-11.98, 11.48, 41.59], [-10.51, 10.01, 40.16], [-9.93, 12.05, 37.22], [-11.93, 11.46, 35.78], [-10.44, 9.93, 34.39], [-12.62, 9.49, 54.78], [-9.4, 14.14, 53.35], [-7.93, 12.68, 51.92], [-12.57, 9.45, 48.91], [-9.35, 14.11, 47.48], [-7.88, 12.64, 46.05], [-12.57, 9.45, 43.02], [-9.35, 14.11, 41.59], [-7.88, 12.64, 40.16], [-12.54, 9.45, 37.22], [-9.29, 14.05, 35.8], [-7.82, 12.57, 34.38], [-6.49, 11.24, 54.78], [-8.53, 10.64, 53.35], [-7.05, 9.17, 51.92], [-6.45, 11.2, 48.91], [-8.48, 10.61, 47.48], [-7.01, 9.14, 46.05], [-6.45, 11.2, 43.02], [-8.48, 10.61, 41.59], [-7.01, 9.14, 40.16], [-6.4, 11.16, 37.3], [-8.4, 10.58, 35.87], [-6.94, 9.11, 34.39], [-5.62, 7.74, 54.78], [-7.65, 7.14, 53.35], [-6.18, 5.67, 51.92], [-5.57, 7.7, 48.91], [-7.6, 7.11, 47.48], [-6.13, 5.64, 46.05], [-5.57, 7.7, 43.02], [-7.6, 7.11, 41.59], [-6.13, 5.64, 40.16], [-5.52, 7.62, 37.25], [-7.56, 7.09, 35.85], [-6.13, 5.62, 34.34], [-9.12, 8.62, 54.78], [-11.15, 8.02, 53.35], [-9.68, 6.55, 51.92], [-9.07, 8.58, 48.91], [-11.1, 7.98, 47.48], [-9.63, 6.51, 46.05], [-9.07, 8.58, 43.02], [-11.1, 7.98, 41.59], [-9.63, 6.51, 40.16], [-9.03, 8.54, 37.25], [-11.08, 7.91, 35.86], [-9.6, 6.46, 34.4], [-2.99, 10.37, 54.78], [-5.03, 9.77, 53.35], [-3.55, 8.3, 51.92], [-2.95, 10.33, 48.91], [-4.98, 9.73, 47.48], [-3.51, 8.26, 46.05], [-2.95, 10.33, 43.02], [-4.98, 9.73, 41.59], [-3.51, 8.26, 40.16], [-2.86, 10.28, 37.24], [-4.92, 9.68, 35.9], [-3.5, 8.25, 34.35], [-2.12, 6.87, 54.78], [-4.15, 6.27, 53.35], [-2.68, 4.8, 51.92], [-2.07, 6.83, 48.91], [-4.1, 6.23, 47.48], [-2.63, 4.76, 46.05], [-2.07, 6.83, 43.02], [-4.1, 6.23, 41.59], [-2.63, 4.76, 40.16], [-2.02, 6.78, 37.18], [-4.05, 6.2, 35.78], [-2.59, 4.76, 34.23], [-4.74, 4.24, 54.78], [-1.52, 8.89, 53.35], [-0.05, 7.42, 51.92], [-4.7, 4.2, 48.91], [-1.48, 8.86, 47.48], [-0.01, 7.39, 46.05], [-4.7, 4.2, 43.02], [-1.48, 8.86, 41.59], [-0.01, 7.39, 40.16], [-4.64, 4.14, 37.14], [-1.45, 8.8, 35.77], [0.02, 7.35, 34.24], [1.38, 5.99, 54.78], [-0.65, 5.39, 53.35], [0.83, 3.92, 51.92], [1.43, 5.95, 48.91], [-0.6, 5.36, 47.48], [0.87, 3.89, 46.05], [1.43, 5.95, 43.02], [-0.6, 5.36, 41.59], [0.87, 3.89, 40.16], [1.48, 5.93, 37.12], [-0.55, 5.32, 35.75], [0.92, 3.84, 34.28], [2.26, 2.49, 54.78], [0.23, 1.89, 53.35], [-14.05, 10.92, 51.92], [2.3, 2.45, 48.91], [0.27, 1.86, 47.48], [-14.01, 10.89, 46.05], [2.3, 2.45, 43.02], [0.27, 1.86, 41.59], [-14.01, 10.89, 40.16], [2.33, 2.43, 37.16], [0.32, 1.8, 35.75], [-13.95, 10.82, 34.29], [-1.24, 3.37, 54.78], [-3.27, 2.76, 53.35], [-1.8, 1.3, 51.92], [-1.2, 3.33, 48.91], [-3.23, 2.73, 47.48], [-1.76, 1.26, 46.05], [-1.2, 3.33, 43.02], [-3.23, 2.73, 41.59], [-1.76, 1.26, 40.16], [-1.17, 3.29, 37.13], [-3.18, 2.69, 35.69], [-1.69, 1.21, 34.25], [4.88, 5.12, 54.78], [2.85, 4.51, 53.35], [-11.43, 13.55, 51.92], [4.93, 5.08, 48.91], [2.9, 4.48, 47.48], [-11.38, 13.51, 46.05], [4.93, 5.08, 43.02], [2.9, 4.48, 41.59], [-11.38, 13.51, 40.16], [4.97, 5.05, 37.17], [2.97, 4.44, 35.74], [-11.3, 13.46, 34.28]], "relaxed_positions_A": [[-10.5, 10.51, 6.66], [-7.88, 13.13, 7.22], [-7.88, 10.5, 9.64], [-10.5, 13.13, 9.64], [-10.5, 10.5, 9.29], [-7.88, 13.13, 12.28], [-10.5, 10.5, 12.88], [-7.88, 13.13, 15.78], [-10.5, 10.5, 16.38], [-10.5, 13.13, 18.89], [-7.88, 10.5, 18.89], [-7.88, 13.13, 18.89], [-10.5, 10.5, 21.39], [-7.88, 13.13, 21.99], [-10.5, 10.5, 24.89], [-7.88, 13.13, 25.49], [-7.86, 10.49, 27.99], [-10.51, 13.14, 27.95], [-10.51, 10.5, 27.7], [-7.91, 13.14, 30.48], [-10.57, 10.6, 31.29], [-5.25, 5.25, 6.66], [-2.62, 7.88, 7.22], [-2.63, 5.25, 9.64], [-5.25, 7.88, 9.64], [-5.25, 5.25, 9.29], [-2.63, 7.88, 12.28], [-5.25, 5.25, 12.88], [-2.63, 7.88, 15.78], [-5.25, 5.25, 16.38], [-5.25, 7.88, 18.89], [-2.63, 5.25, 18.89], [-2.63, 7.88, 18.89], [-5.25, 5.25, 21.39], [-2.63, 7.88, 21.99], [-5.25, 5.25, 24.89], [-2.63, 7.88, 25.49], [-2.61, 5.24, 27.94], [-5.25, 7.86, 27.98], [-5.24, 5.24, 27.59], [-2.6, 7.83, 30.48], [-4.99, 5.07, 31.49], [-5.25, 10.51, 6.66], [-7.88, 7.88, 7.22], [-2.63, 10.5, 9.64], [-10.5, 7.88, 9.64], [-5.25, 10.5, 9.29], [-7.88, 7.88, 12.28], [-5.25, 10.5, 12.88], [-7.88, 7.88, 15.78], [-5.25, 10.5, 16.38], [-10.5, 7.88, 18.89], [-7.88, 5.25, 18.89], [-7.88, 7.88, 18.89], [-5.25, 10.5, 21.39], [-7.88, 7.88, 21.99], [-5.25, 10.5, 24.89], [-7.88, 7.88, 25.49], [-7.87, 5.24, 28.01], [-10.5, 7.85, 28.01], [-5.24, 10.49, 27.57], [-7.86, 7.86, 30.49], [-5.24, 10.28, 31.65], [-0.0, 0.0, 6.66], [-13.13, 13.13, 7.22], [-13.13, 10.5, 9.64], [0.0, 2.63, 9.64], [-15.75, 10.5, 9.29], [2.63, 2.63, 12.28], [0.0, 0.0, 12.88], [2.63, 2.63, 15.78], [5.25, 5.25, 16.38], [0.0, 2.63, 18.89], [-13.13, 10.5, 18.89], [2.63, 2.63, 18.89], [0.0, 0.0, 21.39], [2.63, 2.63, 21.99], [5.25, 5.25, 24.89], [2.63, 2.63, 25.49], [-13.15, 10.5, 27.97], [0.0, 2.62, 27.98], [-0.01, 0.0, 27.54], [2.6, 2.64, 30.46], [5.16, 5.19, 31.65], [-0.0, 5.25, 6.66], [-2.62, 2.63, 7.22], [2.62, 5.25, 9.64], [0.0, 7.88, 9.64], [0.01, 5.25, 9.29], [-2.63, 2.63, 12.28], [0.0, 5.25, 12.88], [-2.63, 2.63, 15.78], [0.0, 5.25, 16.38], [0.0, 7.88, 18.89], [2.63, 5.25, 18.89], [-2.63, 2.63, 18.89], [0.0, 5.25, 21.39], [-2.63, 2.63, 21.99], [0.0, 5.25, 24.89], [-2.63, 2.63, 25.49], [2.62, 5.25, 27.97], [0.0, 7.86, 27.95], [0.0, 5.25, 27.57], [-2.6, 2.59, 30.44], [-0.07, 5.28, 31.53], [-10.01, 12.16, 54.77], [-12.05, 11.55, 53.34], [-10.57, 10.09, 51.91], [-9.97, 12.11, 48.9], [-12.0, 11.52, 47.47], [-10.53, 10.05, 46.04], [-9.97, 12.11, 43.01], [-12.0, 11.52, 41.58], [-10.53, 10.05, 40.15], [-9.94, 12.09, 37.17], [-11.93, 11.48, 35.73], [-10.43, 9.96, 34.33], [-12.64, 9.53, 54.77], [-9.42, 14.18, 53.34], [-7.94, 12.71, 51.91], [-12.59, 9.49, 48.9], [-9.37, 14.15, 47.47], [-7.9, 12.68, 46.04], [-12.59, 9.49, 43.01], [-9.37, 14.15, 41.58], [-7.9, 12.68, 40.15], [-12.55, 9.48, 37.16], [-9.29, 14.08, 35.72], [-7.81, 12.6, 34.3], [-6.51, 11.28, 54.77], [-8.54, 10.68, 53.34], [-7.07, 9.21, 51.91], [-6.47, 11.24, 48.9], [-8.5, 10.65, 47.47], [-7.03, 9.17, 46.04], [-6.47, 11.24, 43.01], [-8.5, 10.65, 41.58], [-7.03, 9.17, 40.15], [-6.4, 11.19, 37.24], [-8.4, 10.61, 35.79], [-6.94, 9.13, 34.32], [-5.64, 7.78, 54.77], [-7.67, 7.18, 53.34], [-6.19, 5.71, 51.91], [-5.59, 7.74, 48.9], [-7.62, 7.14, 47.47], [-6.15, 5.67, 46.04], [-5.59, 7.74, 43.01], [-7.62, 7.14, 41.58], [-6.15, 5.67, 40.15], [-5.52, 7.66, 37.2], [-7.56, 7.11, 35.81], [-6.13, 5.66, 34.29], [-9.14, 8.66, 54.77], [-11.17, 8.05, 53.34], [-9.7, 6.59, 51.91], [-9.09, 8.61, 48.9], [-11.12, 8.02, 47.47], [-9.65, 6.55, 46.04], [-9.09, 8.61, 43.01], [-11.12, 8.02, 41.58], [-9.65, 6.55, 40.15], [-9.04, 8.58, 37.2], [-11.08, 7.94, 35.81], [-9.58, 6.5, 34.34], [-3.01, 10.41, 54.77], [-5.04, 9.8, 53.34], [-3.57, 8.34, 51.91], [-2.97, 10.36, 48.9], [-5.0, 9.77, 47.47], [-3.53, 8.3, 46.04], [-2.97, 10.36, 43.01], [-5.0, 9.77, 41.58], [-3.53, 8.3, 40.15], [-2.87, 10.31, 37.19], [-4.92, 9.69, 35.82], [-3.49, 8.27, 34.26], [-2.14, 6.9, 54.77], [-4.17, 6.3, 53.34], [-2.69, 4.84, 51.91], [-2.09, 6.86, 48.9], [-4.12, 6.27, 47.47], [-2.65, 4.8, 46.04], [-2.09, 6.86, 43.01], [-4.12, 6.27, 41.58], [-2.65, 4.8, 40.15], [-2.02, 6.8, 37.12], [-4.04, 6.22, 35.72], [-2.59, 4.78, 34.15], [-4.76, 4.28, 54.77], [-1.54, 8.93, 53.34], [-0.07, 7.46, 51.91], [-4.72, 4.24, 48.9], [-1.5, 8.9, 47.47], [-0.03, 7.42, 46.04], [-4.72, 4.24, 43.01], [-1.5, 8.9, 41.58], [-0.03, 7.42, 40.15], [-4.64, 4.17, 37.09], [-1.45, 8.83, 35.71], [0.02, 7.38, 34.16], [1.36, 6.03, 54.77], [-0.67, 5.43, 53.34], [0.81, 3.96, 51.91], [1.41, 5.99, 48.9], [-0.62, 5.39, 47.47], [0.85, 3.92, 46.04], [1.41, 5.99, 43.01], [-0.62, 5.39, 41.58], [0.85, 3.92, 40.15], [1.47, 5.96, 37.06], [-0.55, 5.34, 35.68], [0.93, 3.85, 34.19], [2.24, 2.53, 54.77], [0.21, 1.93, 53.34], [-14.07, 10.96, 51.91], [2.29, 2.49, 48.9], [0.26, 1.89, 47.47], [-14.03, 10.93, 46.04], [2.29, 2.49, 43.01], [0.26, 1.89, 41.58], [-14.03, 10.93, 40.15], [2.32, 2.47, 37.1], [0.32, 1.82, 35.68], [-13.93, 10.85, 34.22], [-1.26, 3.4, 54.77], [-3.29, 2.8, 53.34], [-1.82, 1.33, 51.91], [-1.22, 3.36, 48.9], [-3.25, 2.77, 47.47], [-1.78, 1.3, 46.04], [-1.22, 3.36, 43.01], [-3.25, 2.77, 41.58], [-1.78, 1.3, 40.15], [-1.18, 3.32, 37.07], [-3.18, 2.72, 35.64], [-1.7, 1.24, 34.17], [4.87, 5.15, 54.77], [2.83, 4.55, 53.34], [-11.45, 13.59, 51.91], [4.91, 5.11, 48.9], [2.88, 4.52, 47.47], [-11.4, 13.55, 46.04], [4.91, 5.11, 43.01], [2.88, 4.52, 41.58], [-11.4, 13.55, 40.15], [4.96, 5.08, 37.11], [2.96, 4.47, 35.66], [-11.3, 13.48, 34.2]], "largest_force_eV_per_A": 0.026}, "notes_on_the_results": {"warnings": ["The slab of Ba₄Sb₂O carries a field, by which its levels are put 0.42 eV higher at the interface than in its middle. The values are less sure for that.", "In r²SCAN's narrower gaps the two crystals' bands overlap, so charge that passes between them may make the offsets too small.", "The crystals have begun to react or mix, and the values include that. These atoms have lost at least half of their shortest bonds to their own crystal, and are bonded to the other: 2 Ba of Ba₄Sb₂O (from O to S)."]}, "run_times": ["structure search with the learned potential PET-MAD and D3 (249 atoms): 257 s on 16 vCPUs (AMD EPYC).", "r²SCAN+rVV10 potentials and edges of a bulk crystal in our DFT code, 2 runs (3 to 7 atoms): 5 to 7 s each on 16 vCPUs (AMD EPYC).", "HSE06 band edges of a bulk crystal in our DFT code, 2 runs (3 to 7 atoms): 7 to 8 s each on 16 vCPUs (AMD EPYC).", "r²SCAN+rVV10 relaxation of a slab in our DFT code, 3 runs (105 to 249 atoms): 185 to 3,702 s each on 16 vCPUs (Intel Xeon).", "r²SCAN+rVV10 single point of a slab in our DFT code (249 atoms): 925 s on 60 vCPUs (Intel Xeon).", "r²SCAN+rVV10 single point of a slab in our DFT code, 2 runs (105 to 144 atoms): 262 to 294 s each on 16 vCPUs (Intel Xeon)."]}